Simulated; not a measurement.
{"subject": "Diffusion of Cr in place of Al, with one Al vacancy, at charge -3, along the (10-14) twin boundary of Al2O3 (corundum)", "series": ["Vacancies, alone or with a guest, diffusing along the (10-14) twin boundary of Al2O3 (corundum), in which the moving element or its charge changes", "Diffusion of Cr in place of Al, with one Al vacancy, at charge -3, along grain boundaries of Al2O3 (corundum), in which the boundary changes"], "method": "Plane-wave PAW r²SCAN, at a cutoff of 540 eV, with no spin–orbit coupling, zero-point energy, tunnelling or entropy. The periodic cell has 240 sites and one defect, 8.5 Å from its images. Its size is fixed, as are the atoms at its second boundary, 15.6 Å away. The perfect crystal's cell has 270 sites, and meshes that are about as dense. A learned potential proposed the defect's forms and the hops between them, some of several atoms at once, within about 4.5 Å of the boundary. An optimiser of ours then relaxed on r²SCAN's forces the forms that might be lowest, and the forms and saddles of the lowest routes, aiming at 0.03 eV/Å, on 3 k-points and with a Gaussian smearing of 0.01 eV. Hops in which atoms pass from site to site in a ring round the cell were left out. Each relaxed hop was traced from end to end, in steps that move no atom by more than about 0.7 Å, so a short one may have no points but its ends and its top. No frequencies were calculated. Each energy is a single point on 3 k-points, with a search for lower electronic states, extrapolated from a smearing of 0.01 eV. In the hybrids that search is the program's lighter one. The other methods are such single points on r²SCAN's deciding structures, on 3 k-points, scaled to their own volume of Al2O3: HSE06 (510 eV, lengths × 0.9986), DD-PBE0 (510 eV, lengths × 0.9956) and PBEsol (510 eV, lengths × 1.0026). Lengths, charges and moments are r²SCAN's. DD-PBE0 is a dielectric-dependent hybrid, whose share of exact exchange, 0.322, is one over r²SCAN's electronic permittivity of the host. The cell's charge is fixed, on a uniform background, with no correction for its images. Levels are means over the k-points, counted from the perfect crystal's valence edge. One with little share near the defect is the host's. The cell's charge bends the bands, and so shifts them by tenths of an eV or more. A route is a chain of hops that carries Cr on without end, at least partly along the named direction, and its migration barrier is its highest point over that defect's lowest form. A guest and its vacancy or extra atom travel together, within about half the cell's width, so routes on which they part are left out. Of the host's atoms only Al was sent from site to site, so forms and routes with antisites weren't sought, though any that turned up count. They could raise or lower the barrier. Each migration barrier counts from the lowest state in its own cell, so where the boundary binds the mover it can have a higher one than the crystal and still carry more.", "known_errors": "In random cases with a gap, a second search, twice as hard and on another potential, changed the easiest direction's value by 0.14 eV on average (10% of the mean value), and by over 0.1 eV in 2 of 12, and the other direction's by 0.05 eV on average (3% of the mean value), and by over 0.1 eV in 1 of 10. In tests, mostly of metals' grain boundaries, a new search in a cell of about twice the area changed the easiest direction's value by 0.15 eV on average (8% of the mean value), and by over 0.1 eV in 7 of 12, and the other direction's by 0.13 eV on average (6% of the mean value), and by over 0.1 eV in 3 of 11. One ordered boundary or interface at 0 K isn't a real one, which is more disordered and has many routes.", "lab_check": "This sort missed its lab check, of migration barriers in oxides. The mean error of r²SCAN was 2.69 eV for 6 measured activation energies, none in HfO₂ (75% of their size, with all of ours too low). Differences between movers in one oxide were off by 2.33 eV, or 166% of their measured size. A measured one can include the cost of forming the defect, which a migration barrier doesn't.", "clean_boundary": {"method": "r²SCAN", "crystal": "corundum", "disorientation_deg": 94.29, "energy_J_m2": 1.953, "excess_volume_A": 0.11, "roomiest_hole_radius_A": 1.94, "roomiest_hole_radius_in_the_bulk_A": 1.93, "repeat_in_coincidence_cells": 1, "found_by": "A search of 707 trials on interatomic potentials, ranked by the learned PET-MAD, varied the grains' slide, the boundary's number of atoms and its repeat, at the crystal's composition. r²SCAN relaxed the lowest candidates, and this is the lowest of those that ended soundly, or the simplest that ties with it.", "electron's_potential_in_the_upper_grain_over_the_lower_eV": 0.24}, "gap_of_the_perfect_crystal_eV": {"r²SCAN": 7.15, "HSE06": 8.17, "DD-PBE0": 9.82, "PBEsol": 6.04}, "doubts": ["Some of these results are doubtful; see the notes after them."], "in_the_perfect_crystal": [{"defect": "Cr in place of Al, with one Al vacancy", "searched": {"PET-MAD": {"starts": 46, "forms": 37, "paths": 167}, "r²SCAN": {"forms": 18, "paths": 4, "further_tops_looked_at": 11}}, "forms": [{"form": "A", "Cr": {"neighbours_A": {"O": [1.85, 1.97, 1.98, 2.0, 2.01, 2.07]}, "next_atom_beyond_those_A": 2.64, "Voronoi_volume_A3": 7.9, "from_the_nearest_Al_site_A": 0.12, "Bader_charge_e": 1.86, "moment_muB": 2.67}, "emptiest_Al_site_before_it_was_emptied": {"neighbours_A": {"O": [1.86, 1.86, 1.86, 1.97, 1.97, 1.97]}, "next_atom_beyond_those_A": 2.65, "Voronoi_volume_A3": 7.2}, "nearest_atom_to_that_site_now_A": 1.92, "Cr_to_that_A": 2.67, "host_atoms_well_off_their_sites": 1, "levels": {"r²SCAN": {"highest_filled": {"eV": 2.23, "share_near_the_defect": 0.95}, "lowest_empty": {"eV": 5.65, "share_near_the_defect": 0.95}, "cell_moment_muB": 3.0}, "HSE06": {"highest_filled": {"eV": 1.7, "share_near_the_defect": 0.91}, "lowest_empty": {"eV": 7.07, "share_near_the_defect": 0.95}, "cell_moment_muB": 3.0}}, "over_the_lowest_form_eV": {"r²SCAN": 0.0}}, {"form": "B", "Cr": {"neighbours_A": {"O": [1.93, 1.94, 1.94, 1.95, 1.97, 2.02]}, "next_atom_beyond_those_A": 2.65, "Voronoi_volume_A3": 7.8, "from_the_nearest_Al_site_A": 0.05, "Bader_charge_e": 1.83, "moment_muB": 2.66}, "emptiest_Al_site_before_it_was_emptied": {"neighbours_A": {"O": [1.86, 1.86, 1.86, 1.97, 1.97, 1.97]}, "next_atom_beyond_those_A": 2.65, "Voronoi_volume_A3": 7.2}, "nearest_atom_to_that_site_now_A": 1.88, "Cr_to_that_A": 3.52, "host_atoms_well_off_their_sites": 1, "levels": {"r²SCAN": {"highest_filled": {"eV": 1.81, "share_near_the_defect": 0.95}, "lowest_empty": {"eV": 5.74, "share_near_the_defect": 0.96}, "cell_moment_muB": 3.0}, "HSE06": {"highest_filled": {"eV": 1.19, "share_near_the_defect": 0.89}, "lowest_empty": {"eV": 7.16, "share_near_the_defect": 0.95}, "cell_moment_muB": 3.0}}, "over_the_lowest_form_eV": {"r²SCAN": 0.05}}, {"form": "C", "Cr": {"neighbours_A": {"O": [1.87, 1.89, 1.98, 2.0, 2.04, 2.08]}, "next_atom_beyond_those_A": 2.6, "Voronoi_volume_A3": 7.9, "from_the_nearest_Al_site_A": 0.13, "Bader_charge_e": 1.86, "moment_muB": 2.66}, "emptiest_Al_site_before_it_was_emptied": {"neighbours_A": {"O": [1.86, 1.86, 1.86, 1.97, 1.97, 1.97]}, "next_atom_beyond_those_A": 2.65, "Voronoi_volume_A3": 7.2}, "nearest_atom_to_that_site_now_A": 2.0, "Cr_to_that_A": 2.66, "levels": {"r²SCAN": {"highest_filled": {"eV": 2.68, "share_near_the_defect": 0.96}, "lowest_empty": {"eV": 6.05, "share_near_the_defect": 0.96}, "cell_moment_muB": 3.0}}, "over_the_lowest_form_eV": {"r²SCAN": 0.73}}], "main_hops": [{"hop": 1, "between_forms": ["C", "C"], "atoms_that_move_A": [["Cr", 2.54]], "Cr_at_the_top": {"neighbours_A": {"O": [1.77, 1.77]}, "next_atom_beyond_those_A": 2.12, "Voronoi_volume_A3": 9.2, "Bader_charge_e": 1.89, "moment_muB": 2.69}, "levels": {"r²SCAN": {"highest_filled": {"eV": 2.7, "share_near_the_defect": 0.94}, "lowest_empty": {"eV": 4.05, "share_near_the_defect": 0.97}, "cell_moment_muB": 3.0}, "HSE06": {"highest_filled": {"eV": 2.12, "share_near_the_defect": 0.9}, "lowest_empty": {"eV": 5.47, "share_near_the_defect": 0.97}, "cell_moment_muB": 3.0}}, "top_over_its_two_ends_eV": {"r²SCAN": [2.27, 2.27]}, "top_over_the_lowest_form_eV": {"r²SCAN": 3.0}}], "lowest_route_in_any_direction": {"hops_in_a_repeat": 8, "repeat_A": 4.76, "highest_hop": 1, "migration_barrier_eV": {"r²SCAN": 3.0, "HSE06": 2.98, "DD-PBE0": 3.02, "PBEsol": 2.92}}}], "at_the_boundary": [{"defect": "Cr in place of Al, with one Al vacancy", "searched": {"PET-MAD": {"starts": 136, "forms": 174, "paths": 179}, "r²SCAN": {"forms": 38, "paths": 21, "further_tops_looked_at": 28}}, "forms": [{"form": "A", "Cr": {"height_A": 0.34, "neighbours_A": {"O": [1.91, 1.92, 1.99, 1.99, 2.09, 2.12]}, "next_atom_beyond_those_A": 2.74, "Voronoi_volume_A3": 8.7, "from_the_nearest_Al_site_A": 0.14, "Bader_charge_e": 1.79, "moment_muB": 2.69}, "emptiest_Al_site_before_it_was_emptied": {"height_A": 2.9, "neighbours_A": {"O": [1.84, 1.86, 1.92, 1.97, 1.97, 2.01]}, "next_atom_beyond_those_A": 2.67, "Voronoi_volume_A3": 7.3}, "nearest_atom_to_that_site_now_A": 1.88, "Cr_to_that_A": 3.58, "host_atoms_well_off_their_sites": 1, "levels": {"r²SCAN": {"highest_filled": {"eV": 2.58, "share_near_the_defect": 0.94}, "lowest_empty": {"eV": 5.61, "share_near_the_defect": 0.97}, "cell_moment_muB": 3.0}, "HSE06": {"highest_filled": {"eV": 1.98, "share_near_the_defect": 0.87}, "lowest_empty": {"eV": 6.94, "share_near_the_defect": 0.65}, "cell_moment_muB": 3.0}}, "over_the_lowest_form_eV": {"r²SCAN": 0.0}}, {"form": "B", "Cr": {"height_A": 0.19, "neighbours_A": {"O": [1.83, 1.91, 2.01, 2.02, 2.11, 2.12]}, "next_atom_beyond_those_A": 2.65, "Voronoi_volume_A3": 8.6, "from_the_nearest_Al_site_A": 0.04, "Bader_charge_e": 1.82, "moment_muB": 2.68}, "emptiest_Al_site_before_it_was_emptied": {"height_A": 0.43, "neighbours_A": {"O": [1.82, 1.83, 1.95, 1.97, 2.01, 2.13]}, "next_atom_beyond_those_A": 2.69, "Voronoi_volume_A3": 8.1}, "nearest_atom_to_that_site_now_A": 1.93, "Cr_to_that_A": 2.92, "levels": {"r²SCAN": {"highest_filled": {"eV": 3.27, "share_near_the_defect": 0.95}, "lowest_empty": {"eV": 6.16, "share_near_the_defect": 0.0}, "cell_moment_muB": 3.0}}, "over_the_lowest_form_eV": {"r²SCAN": 0.75}}, {"form": "C", "Cr": {"height_A": 0.3, "neighbours_A": {"O": [1.83, 1.93, 1.96, 2.07, 2.13, 2.18]}, "next_atom_beyond_those_A": 2.78, "Voronoi_volume_A3": 8.8, "from_the_nearest_Al_site_A": 0.18, "Bader_charge_e": 1.82, "moment_muB": 2.68}, "emptiest_Al_site_before_it_was_emptied": {"height_A": 0.16, "neighbours_A": {"O": [1.83, 1.91, 1.95, 1.96, 1.97, 2.01]}, "next_atom_beyond_those_A": 2.68, "Voronoi_volume_A3": 7.8}, "nearest_atom_to_that_site_now_A": 1.86, "Cr_to_that_A": 2.76, "levels": {"r²SCAN": {"highest_filled": {"eV": 3.49, "share_near_the_defect": 0.97}, "lowest_empty": {"eV": 6.21, "share_near_the_defect": 0.32}, "cell_moment_muB": 3.0}}, "over_the_lowest_form_eV": {"r²SCAN": 0.89}}, {"form": "D", "Cr": {"height_A": 0.06, "neighbours_A": {"O": [1.81, 1.92, 1.95, 2.04, 2.17]}, "next_atom_beyond_those_A": 2.69, "Voronoi_volume_A3": 9.2, "from_the_nearest_Al_site_A": 0.46, "Bader_charge_e": 1.83, "moment_muB": 2.7}, "emptiest_Al_site_before_it_was_emptied": {"height_A": 0.43, "neighbours_A": {"O": [1.82, 1.83, 1.95, 1.97, 2.01, 2.13]}, "next_atom_beyond_those_A": 2.69, "Voronoi_volume_A3": 8.1}, "nearest_atom_to_that_site_now_A": 1.79, "Cr_to_that_A": 3.67, "host_atoms_well_off_their_sites": 1, "levels": {"r²SCAN": {"highest_filled": {"eV": 3.12, "share_near_the_defect": 0.95}, "lowest_empty": {"eV": 5.72, "share_near_the_defect": 0.97}, "cell_moment_muB": 3.0}}, "over_the_lowest_form_eV": {"r²SCAN": 1.92}}], "main_hops": [{"hop": 1, "between_forms": ["one that isn't listed", "one that isn't listed"], "atoms_that_move_A": [["Al", 2.93]], "Al_at_the_top": {"height_A": 0.08, "neighbours_A": {"O": [1.73, 1.88, 1.94, 2.13]}, "next_atom_beyond_those_A": 2.41, "Voronoi_volume_A3": 9.7, "Bader_charge_e": 2.58, "moment_muB": 0.0}, "levels": {"r²SCAN": {"highest_filled": {"eV": 3.41, "share_near_the_defect": 0.96}, "lowest_empty": {"eV": 6.05, "share_near_the_defect": 0.64}, "cell_moment_muB": 3.0}}, "top_over_the_lowest_form_eV": {"r²SCAN": 2.38}}, {"hop": 2, "between_forms": ["B", "C"], "atoms_that_move_A": [["Cr", 2.77]], "Cr_at_the_top": {"height_A": 0.25, "neighbours_A": {"O": [1.73, 1.82, 1.9, 1.94]}, "next_atom_beyond_those_A": 2.72, "Voronoi_volume_A3": 10.5, "Bader_charge_e": 1.77, "moment_muB": 2.68}, "levels": {"r²SCAN": {"highest_filled": {"eV": 3.54, "share_near_the_defect": 0.95}, "lowest_empty": {"eV": 4.85, "share_near_the_defect": 0.97}, "cell_moment_muB": 3.0}, "HSE06": {"highest_filled": {"eV": 2.94, "share_near_the_defect": 0.92}, "lowest_empty": {"eV": 6.29, "share_near_the_defect": 0.97}, "cell_moment_muB": 3.0}}, "top_over_its_two_ends_eV": {"r²SCAN": [1.71, 1.57]}, "top_over_the_lowest_form_eV": {"r²SCAN": 2.46}}, {"hop": 3, "between_forms": ["one that isn't listed", "one that isn't listed"], "atoms_that_move_A": [["Al", 2.94]], "Al_at_the_top": {"height_A": 0.17, "neighbours_A": {"O": [1.72, 1.81, 1.84]}, "next_atom_beyond_those_A": 2.24, "Voronoi_volume_A3": 10.1, "Bader_charge_e": 2.57, "moment_muB": 0.01}, "levels": {"r²SCAN": {"highest_filled": {"eV": 3.5, "share_near_the_defect": 0.97}, "lowest_empty": {"eV": 5.93, "share_near_the_defect": 0.64}, "cell_moment_muB": 3.0}}, "top_over_the_lowest_form_eV": {"r²SCAN": 2.47}}, {"hop": 4, "between_forms": ["D", "C"], "atoms_that_move_A": [["Al", 1.66]], "Al_at_the_top": {"height_A": 0.74, "neighbours_A": {"O": [1.63, 1.68, 1.78]}, "next_atom_beyond_those_A": 2.28, "Voronoi_volume_A3": 9.4, "Bader_charge_e": 2.58, "moment_muB": 0.01}, "levels": {"r²SCAN": {"highest_filled": {"eV": 3.16, "share_near_the_defect": 0.95}, "lowest_empty": {"eV": 5.75, "share_near_the_defect": 0.97}, "cell_moment_muB": 3.0}, "HSE06": {"highest_filled": {"eV": 2.6, "share_near_the_defect": 0.91}, "lowest_empty": {"eV": 7.01, "share_near_the_defect": 0.64}, "cell_moment_muB": 3.0}}, "top_over_its_two_ends_eV": {"r²SCAN": [0.62, 1.65]}, "top_over_the_lowest_form_eV": {"r²SCAN": 2.54}}], "lowest_route_along_[-12-10]": {"hops_in_a_repeat": 16, "repeat_A": {"[-12-10]": 4.76, "[-2021]": 0.0}, "highest_hop": 4, "migration_barrier_eV": {"r²SCAN": 2.54, "HSE06": 2.49, "DD-PBE0": 2.53, "PBEsol": 2.57}}, "lowest_route_along_[-2021]": {"hops_in_a_repeat": 24, "repeat_A": {"[-12-10]": 0.0, "[-2021]": 7.0}, "highest_hop": 2, "migration_barrier_eV": {"r²SCAN": 2.46, "HSE06": 2.34, "DD-PBE0": 2.43, "PBEsol": 2.2}}}], "result": {"in the perfect crystal": {"migration_barrier_eV": {"r²SCAN": 3.0, "HSE06": 2.98, "DD-PBE0": 3.02, "PBEsol": 2.92}}, "along [-12-10]": {"migration_barrier_eV": {"r²SCAN": 2.54, "HSE06": 2.49, "DD-PBE0": 2.53, "PBEsol": 2.57}}, "along [-2021]": {"migration_barrier_eV": {"r²SCAN": 2.46, "HSE06": 2.34, "DD-PBE0": 2.43, "PBEsol": 2.2}}, "easiest_direction_less_the_perfect_crystal_eV": {"r²SCAN": -0.54, "HSE06": -0.63, "DD-PBE0": -0.6, "PBEsol": -0.72}, "agreement": "The methods agree on the sign. In r²SCAN, HSE06, DD-PBE0 and PBEsol the migration barrier is lower along the boundary. They span 0.18 eV, or 25% of the largest. A charged cell gives no segregation energy, so this doesn't say whether the boundary carries more or less than the crystal. A barrier can be higher only because the defect is bound.", "log10_rates": {"about": "The common logarithm of (kT/h) exp(−E/kT), per second, with that migration barrier as E. The prefactor is assumed, and entropies and correlation are left out, so it may be off by a few powers of ten. It's for a defect that is already there.", "at_400_C": {"easiest direction": {"r²SCAN": -5.3, "HSE06": -4.4, "DD-PBE0": -5.0, "PBEsol": -3.3, "spread": 2.0}, "perfect crystal": {"r²SCAN": -9.3, "HSE06": -9.2, "DD-PBE0": -9.5, "PBEsol": -8.7, "spread": 0.8}}, "at_1000_C": {"easiest direction": {"r²SCAN": 3.7, "HSE06": 4.2, "DD-PBE0": 3.8, "PBEsol": 4.7, "spread": 1.0}, "perfect crystal": {"r²SCAN": 1.5, "HSE06": 1.6, "DD-PBE0": 1.5, "PBEsol": 1.9, "spread": 0.4}}}}, "structures": {"of": "Cr in place of Al, with one Al vacancy, at the boundary, relaxed in r²SCAN", "cell_A": [[4.7595, 6.9977, 0.0], [-4.7595, 6.9977, 0.0], [0.0, -3.3364, 30.8349]], "boundary_at_z_A": 15.42, "symbols": "O O O O O O O O O O O O O O O O O O O O Al Al Al Al Al Al Al Al O O O O O O O O O O O O O O O O O O O O O O O O O O O O O O O O O O O O O O O O O O O O O O O O O O O O O O O O O O O O O O O O O O O O O O O O O O O O O O O O O O O O O O O O O O O O O O O O O O O O O O O O O O O O O O O O O O O O O O O O O O O O Al Al Al Al Al Al Al Al Al Al Al Al Al Al Al Al Al Al Al Al Al Al Al Al Al Al Al Al Al Al Al Al Al Al Al Al Al Al Al Al Al Al Al Al Al Al Al Al Al Al Al Al Al Al Al Al Al Al Al Al Al Al Al Al Al Al Al Al Al Al Al Al Al Al Al Al Al Al Al Al Al Al Al Al Al Al Cr", "lowest_form_A": [[2.9, 0.32, 0.64], [4.24, 3.82, 0.64], [2.08, 2.87, 1.11], [0.3, 6.37, 1.11], [1.92, 0.15, 28.7], [0.46, 3.65, 28.7], [2.64, -2.22, 29.34], [4.5, 1.28, 29.34], [1.94, 2.03, 30.24], [0.44, -1.47, 30.24], [2.9, 7.32, 0.64], [4.24, 10.82, 0.64], [2.08, 9.86, 1.11], [0.3, 13.36, 1.11], [1.92, 7.15, 28.7], [0.46, 10.65, 28.7], [2.64, 4.78, 29.34], [4.5, 8.28, 29.34], [1.94, 9.03, 30.24], [0.44, 5.53, 30.24], [3.57, 1.97, 0.23], [3.57, 5.47, 0.23], [1.02, 0.33, 30.48], [1.36, -3.17, 30.48], [3.57, 8.96, 0.23], [3.57, 12.46, 0.23], [1.02, 7.33, 30.48], [1.36, 3.83, 30.48], [4.3, 1.84, 2.04], [2.85, 5.34, 2.04], [0.49, 4.1, 2.99], [1.9, 0.6, 2.99], [4.51, -0.42, 3.76], [2.65, 3.08, 3.76], [0.47, 2.11, 4.54], [1.94, 5.61, 4.54], [2.86, 0.85, 5.51], [4.3, 4.35, 5.51], [0.28, -0.14, 6.31], [2.13, 3.35, 6.3], [4.32, 2.37, 7.07], [2.86, 5.87, 7.08], [0.51, 4.6, 8.0], [1.94, 1.11, 8.05], [4.52, 0.1, 8.86], [2.67, 3.61, 8.85], [1.95, -0.87, 9.65], [0.5, 2.62, 9.62], [4.3, 4.88, 10.58], [2.87, 1.38, 10.61], [0.29, 0.34, 11.4], [2.12, 3.93, 11.43], [4.32, 2.91, 12.15], [2.92, -0.56, 12.26], [0.46, 5.21, 13.28], [1.93, 1.69, 13.09], [2.75, 4.14, 14.04], [4.51, 0.59, 13.92], [1.98, -0.35, 14.53], [0.53, 3.11, 14.6], [2.81, 1.83, 15.78], [4.28, 5.15, 15.84], [1.92, -1.2, 16.76], [0.2, 2.49, 16.81], [2.84, 3.56, 17.46], [4.28, 0.01, 17.58], [1.9, 1.25, 18.43], [0.42, 4.76, 18.46], [4.48, 2.24, 19.24], [2.6, -1.25, 19.25], [0.42, -0.25, 20.02], [1.9, 3.24, 20.03], [4.28, 4.49, 21.03], [2.81, 0.99, 21.01], [0.25, 1.97, 21.8], [2.09, -1.52, 21.79], [2.82, 2.97, 22.58], [4.27, -0.53, 22.59], [1.91, 0.72, 23.56], [0.44, 4.22, 23.57], [4.47, 1.71, 24.33], [2.64, -1.79, 24.33], [0.45, -0.8, 25.12], [1.91, 2.7, 25.12], [4.3, 3.95, 26.12], [2.82, 0.46, 26.12], [0.26, 1.44, 26.85], [2.1, -2.06, 26.85], [2.82, 2.44, 27.67], [4.31, -1.06, 27.67], [4.3, 8.83, 2.04], [2.85, 12.33, 2.04], [0.49, 11.1, 2.99], [1.9, 7.6, 2.99], [4.51, 6.58, 3.76], [2.64, 10.08, 3.76], [0.46, 9.11, 4.54], [1.93, 12.61, 4.54], [2.86, 7.85, 5.51], [4.3, 11.35, 5.5], [0.28, 6.86, 6.3], [2.13, 10.35, 6.3], [4.32, 9.36, 7.08], [2.86, 12.86, 7.09], [0.48, 11.62, 8.04], [1.93, 8.11, 8.04], [4.52, 7.11, 8.85], [2.65, 10.61, 8.84], [1.96, 6.12, 9.61], [0.45, 9.61, 9.58], [4.36, 11.85, 10.48], [2.86, 8.35, 10.6], [0.31, 7.38, 11.39], [2.06, 10.84, 11.34], [4.35, 9.75, 12.15], [2.88, 6.39, 12.2], [0.49, 12.15, 13.14], [1.98, 8.69, 13.17], [2.66, 11.21, 14.3], [4.53, 7.59, 14.14], [1.91, 6.75, 14.62], [0.51, 10.15, 14.55], [2.82, 8.66, 15.84], [4.28, 12.14, 15.8], [2.12, 5.95, 16.78], [0.27, 9.38, 16.72], [2.8, 10.54, 17.44], [4.27, 7.05, 17.41], [1.93, 8.25, 18.47], [0.37, 11.73, 18.5], [4.46, 9.24, 19.29], [2.63, 5.75, 19.28], [0.46, 6.73, 20.08], [1.9, 10.24, 20.04], [4.28, 11.49, 21.02], [2.81, 7.99, 21.04], [0.25, 8.97, 21.79], [2.09, 5.46, 21.8], [2.82, 9.98, 22.59], [4.28, 6.47, 22.58], [1.91, 7.72, 23.57], [0.44, 11.22, 23.57], [4.47, 8.71, 24.34], [2.64, 5.21, 24.33], [0.45, 6.2, 25.12], [1.91, 9.7, 25.12], [4.3, 10.95, 26.12], [2.82, 7.45, 26.12], [0.26, 8.44, 26.85], [2.1, 4.94, 26.85], [2.82, 9.44, 27.67], [4.31, 5.94, 27.67], [3.57, 0.16, 2.33], [3.58, 3.66, 2.33], [1.19, 2.3, 2.73], [1.2, 5.8, 2.73], [1.21, 0.43, 4.83], [1.2, 3.93, 4.84], [3.58, 2.54, 5.31], [3.58, 6.04, 5.31], [3.6, 0.68, 7.41], [3.59, 4.18, 7.38], [1.22, -0.69, 7.87], [1.2, 2.8, 7.86], [1.22, 4.43, 9.91], [1.23, 0.96, 9.94], [3.62, -0.55, 10.5], [3.6, 3.07, 10.39], [3.61, 4.67, 12.49], [3.58, 1.26, 12.44], [1.21, -0.21, 12.86], [1.06, 3.4, 12.87], [1.39, 1.48, 14.84], [3.74, 3.36, 15.49], [3.53, 1.63, 17.53], [3.51, -1.67, 17.55], [1.14, -0.44, 18.15], [1.2, 3.09, 18.14], [1.16, 1.44, 20.22], [1.17, -2.07, 20.22], [3.56, 2.81, 20.68], [3.54, -0.69, 20.68], [3.55, 1.17, 22.78], [3.55, -2.32, 22.78], [1.18, 2.54, 23.26], [1.17, -0.96, 23.26], [1.18, 0.89, 25.34], [1.18, -2.6, 25.34], [3.56, 2.27, 25.82], [3.56, -1.23, 25.82], [3.58, -2.86, 27.91], [3.56, 0.64, 27.91], [1.18, 1.97, 28.37], [1.2, -1.53, 28.37], [3.57, 7.16, 2.33], [3.58, 10.66, 2.33], [1.19, 9.3, 2.72], [1.2, 12.8, 2.73], [1.2, 7.43, 4.83], [1.2, 10.93, 4.83], [3.58, 9.54, 5.31], [3.58, 13.04, 5.32], [3.59, 7.68, 7.4], [3.59, 11.18, 7.41], [1.2, 6.3, 7.86], [1.22, 9.81, 7.85], [1.2, 11.44, 9.93], [1.22, 7.96, 9.92], [3.58, 6.58, 10.4], [3.58, 10.17, 10.56], [3.61, 12.86, 14.03], [3.62, 8.18, 12.52], [1.24, 6.88, 12.89], [1.34, 10.44, 12.92], [1.23, 12.11, 15.18], [1.16, 8.53, 15.0], [3.78, 10.31, 15.6], [3.44, 6.9, 15.6], [3.56, 8.76, 17.73], [3.53, 5.21, 17.72], [1.14, 6.56, 18.17], [1.15, 10.05, 18.14], [1.16, 8.43, 20.23], [1.16, 4.93, 20.23], [3.54, 9.81, 20.72], [3.54, 6.31, 20.72], [3.56, 8.17, 22.79], [3.55, 4.65, 22.79], [1.17, 9.54, 23.26], [1.17, 6.04, 23.26], [1.18, 7.89, 25.34], [1.18, 4.39, 25.34], [3.56, 9.27, 25.82], [3.56, 5.77, 25.82], [3.57, 4.14, 27.91], [3.56, 7.64, 27.91], [1.18, 8.97, 28.37], [1.2, 5.47, 28.37], [1.3, 5.0, 15.07]], "top_of_the_easiest_route_A": [[2.9, 0.32, 0.64], [4.24, 3.82, 0.64], [2.08, 2.87, 1.11], [0.3, 6.37, 1.11], [1.92, 0.15, 28.7], [0.46, 3.65, 28.7], [2.64, -2.22, 29.34], [4.5, 1.28, 29.34], [1.94, 2.03, 30.24], [0.44, -1.47, 30.24], [2.9, 7.32, 0.64], [4.24, 10.82, 0.64], [2.08, 9.86, 1.11], [0.3, 13.36, 1.11], [1.92, 7.15, 28.7], [0.46, 10.65, 28.7], [2.64, 4.78, 29.34], [4.5, 8.28, 29.34], [1.94, 9.03, 30.24], [0.44, 5.53, 30.24], [3.57, 1.97, 0.23], [3.57, 5.47, 0.23], [1.02, 0.33, 30.48], [1.36, -3.17, 30.48], [3.57, 8.96, 0.23], [3.57, 12.46, 0.23], [1.02, 7.33, 30.48], [1.36, 3.83, 30.48], [4.3, 1.84, 2.04], [2.84, 5.34, 2.04], [0.48, 4.11, 2.99], [1.9, 0.61, 2.99], [4.5, -0.41, 3.75], [2.64, 3.09, 3.75], [0.46, 2.12, 4.53], [1.93, 5.62, 4.53], [2.85, 0.87, 5.5], [4.3, 4.37, 5.5], [0.27, -0.13, 6.28], [2.12, 3.37, 6.28], [4.31, 2.38, 7.06], [2.85, 5.88, 7.06], [0.47, 4.64, 8.01], [1.92, 1.13, 8.02], [4.5, 0.14, 8.82], [2.66, 3.64, 8.82], [1.93, -0.85, 9.58], [0.47, 2.65, 9.57], [4.32, 4.89, 10.56], [2.85, 1.41, 10.56], [0.28, 0.42, 11.36], [2.13, 3.9, 11.34], [4.31, 2.91, 12.2], [2.82, -0.59, 12.1], [0.43, 5.2, 13.05], [1.91, 1.67, 13.12], [2.59, 4.16, 13.9], [4.32, 0.59, 13.97], [1.84, -0.34, 14.58], [0.51, 3.19, 14.57], [2.83, 1.45, 15.91], [4.24, 5.45, 15.79], [2.08, -1.16, 16.76], [0.38, 2.35, 16.74], [2.8, 3.49, 17.62], [4.26, -0.02, 17.45], [1.94, 1.19, 18.52], [0.41, 4.71, 18.49], [4.49, 2.2, 19.32], [2.64, -1.3, 19.28], [0.47, -0.3, 20.1], [1.89, 3.2, 20.11], [4.29, 4.46, 21.04], [2.82, 0.96, 21.06], [0.26, 1.94, 21.81], [2.11, -1.56, 21.81], [2.84, 2.95, 22.61], [4.29, -0.55, 22.61], [1.92, 0.7, 23.58], [0.45, 4.2, 23.58], [4.49, 1.69, 24.35], [2.65, -1.8, 24.34], [0.46, -0.81, 25.13], [1.92, 2.69, 25.13], [4.31, 3.94, 26.13], [2.83, 0.44, 26.13], [0.27, 1.43, 26.86], [2.11, -2.07, 26.86], [2.82, 2.44, 27.68], [4.32, -1.06, 27.68], [4.3, 8.84, 2.04], [2.84, 12.34, 2.04], [0.48, 11.11, 2.99], [1.9, 7.61, 2.99], [4.5, 6.59, 3.75], [2.64, 10.09, 3.75], [0.46, 9.12, 4.53], [1.93, 12.62, 4.53], [2.85, 7.86, 5.5], [4.29, 11.36, 5.5], [0.27, 6.87, 6.28], [2.12, 10.37, 6.29], [4.3, 9.38, 7.06], [2.84, 12.88, 7.06], [0.48, 11.63, 8.02], [1.91, 8.13, 8.01], [4.51, 7.13, 8.82], [2.65, 10.64, 8.82], [1.92, 6.15, 9.59], [0.47, 9.65, 9.61], [4.3, 11.89, 10.53], [2.87, 8.39, 10.5], [0.24, 7.41, 11.37], [2.14, 10.92, 11.38], [4.33, 9.89, 12.1], [2.87, 6.42, 12.11], [0.46, 12.19, 13.1], [1.92, 8.66, 12.96], [2.78, 11.11, 13.96], [4.48, 7.68, 14.0], [1.86, 6.57, 14.5], [0.74, 10.42, 14.72], [2.98, 8.63, 15.89], [4.3, 12.09, 15.82], [2.05, 5.88, 16.73], [0.24, 9.42, 16.89], [2.88, 10.5, 17.44], [4.28, 6.99, 17.64], [1.94, 8.23, 18.48], [0.45, 11.71, 18.47], [4.49, 9.22, 19.27], [2.61, 5.71, 19.26], [0.44, 6.71, 20.05], [1.92, 10.21, 20.04], [4.3, 11.46, 21.04], [2.83, 7.96, 21.04], [0.27, 8.95, 21.82], [2.1, 5.46, 21.81], [2.84, 9.95, 22.6], [4.29, 6.45, 22.61], [1.92, 7.7, 23.58], [0.45, 11.2, 23.58], [4.48, 8.69, 24.34], [2.64, 5.19, 24.34], [0.46, 6.19, 25.13], [1.92, 9.69, 25.13], [4.31, 10.94, 26.13], [2.83, 7.44, 26.13], [0.27, 8.43, 26.86], [2.11, 4.93, 26.86], [2.82, 9.44, 27.68], [4.32, 5.94, 27.68], [3.57, 0.17, 2.32], [3.58, 3.67, 2.32], [1.19, 2.3, 2.71], [1.2, 5.8, 2.71], [1.2, 0.44, 4.81], [1.19, 3.94, 4.81], [3.58, 2.56, 5.29], [3.57, 6.06, 5.3], [3.58, 0.7, 7.36], [3.58, 4.2, 7.37], [1.19, -0.68, 7.83], [1.2, 2.83, 7.83], [1.2, 4.47, 9.9], [1.2, 0.98, 9.9], [3.58, -0.42, 10.37], [3.59, 3.12, 10.41], [3.56, 4.74, 12.55], [3.53, 1.22, 12.43], [1.17, -0.12, 12.9], [1.22, 3.4, 12.88], [1.26, 4.98, 14.97], [1.19, 1.58, 15.04], [3.32, -0.33, 15.64], [3.54, 1.77, 17.73], [3.56, -1.83, 17.73], [1.15, -0.48, 18.19], [1.19, 3.04, 18.18], [1.18, 1.4, 20.25], [1.17, -2.1, 20.25], [3.55, 2.79, 20.73], [3.56, -0.71, 20.73], [3.57, 1.14, 22.8], [3.56, -2.36, 22.8], [1.19, 2.52, 23.27], [1.18, -0.98, 23.27], [1.18, 0.88, 25.34], [1.19, -2.62, 25.34], [3.57, 2.26, 25.82], [3.57, -1.24, 25.82], [3.58, -2.86, 27.91], [3.56, 0.64, 27.91], [1.18, 1.97, 28.36], [1.2, -1.53, 28.36], [3.57, 7.16, 2.32], [3.58, 10.66, 2.32], [1.19, 9.3, 2.71], [1.19, 12.8, 2.71], [1.2, 7.44, 4.81], [1.19, 10.94, 4.82], [3.57, 9.55, 5.3], [3.57, 13.05, 5.29], [3.57, 7.7, 7.37], [3.58, 11.2, 7.37], [1.19, 6.33, 7.83], [1.2, 9.82, 7.84], [1.2, 11.47, 9.92], [1.2, 7.97, 9.93], [3.58, 6.58, 10.39], [3.58, 10.08, 10.38], [3.58, 11.73, 12.47], [3.57, 8.23, 12.49], [1.17, 6.94, 12.95], [1.29, 10.34, 12.97], [0.99, 12.14, 15.02], [3.66, 10.29, 15.49], [3.24, 6.93, 15.47], [3.61, 8.66, 17.65], [3.55, 5.15, 17.56], [1.18, 6.55, 18.13], [1.24, 10.04, 18.17], [1.17, 8.4, 20.24], [1.19, 4.91, 20.23], [3.57, 9.78, 20.72], [3.55, 6.28, 20.68], [3.57, 8.14, 22.79], [3.56, 4.65, 22.79], [1.19, 9.52, 23.27], [1.18, 6.02, 23.27], [1.18, 7.88, 25.34], [1.19, 4.38, 25.34], [3.57, 9.26, 25.82], [3.57, 5.76, 25.82], [3.58, 4.14, 27.91], [3.56, 7.63, 27.91], [1.18, 8.97, 28.36], [1.2, 5.47, 28.36], [4.52, 2.06, 15.17]]}, "notes_on_the_results": {"doubts": ["For Cr in place of Al, with one Al vacancy, at the boundary: the two grains differ in potential, which draws its charge to one side, and which a real boundary's space charge would partly screen."]}, "run_times": ["search for forms and paths on the learned potential PET-MAD (239 atoms): 7,024 s on 16 vCPUs (AMD EPYC).", "r²SCAN relaxations of forms, paths and saddles in the DFT code, 133 runs (239 to 269 atoms): 266 to 22,134 s each on 8 vCPUs (AMD EPYC, Intel Xeon).", "search for forms and paths on the learned potential PET-MAD, 13 runs (239 to 269 atoms): 4 to 14,530 s each on 8 vCPUs (AMD EPYC, Intel Xeon).", "r²SCAN single point, with a search for lower electronic states, in the DFT code, 14 runs (239 to 270 atoms): 257 to 3,643 s each on 8 vCPUs (AMD EPYC, Intel Xeon).", "HSE06 stresses of the perfect crystal, for its lattice, in the DFT code (10 atoms): 20 s on 16 vCPUs (AMD EPYC).", "HSE06 single point, with a search for lower electronic states, in the DFT code, 3 runs (239 atoms): 56 to 64 s each on one H100.", "r²SCAN electronic permittivity of the perfect crystal (10 atoms): 19 s on 16 vCPUs (AMD EPYC).", "DD-PBE0 stresses of the perfect crystal, for its lattice, in the DFT code (10 atoms): 20 s on 16 vCPUs (AMD EPYC).", "DD-PBE0 single point, with a search for lower electronic states, in the DFT code, 3 runs (239 atoms): 80 to 92 s each on one H100.", "PBEsol stresses of the perfect crystal, for its lattice, in the DFT code (10 atoms): 5 s on 16 vCPUs (AMD EPYC).", "PBEsol single point, with a search for lower electronic states, in the DFT code, 8 runs (239 to 270 atoms): 216 to 2,126 s each on 8 vCPUs (AMD EPYC, Intel Xeon).", "HSE06 single point, with a search for lower electronic states, in the DFT code, 5 runs (240 to 270 atoms): 27 to 55 s each on one H200.", "DD-PBE0 single point, with a search for lower electronic states, in the DFT code, 5 runs (240 to 270 atoms): 36 to 80 s each on one H200.", "r²SCAN band edges of the perfect crystal (10 atoms): 4 s on 16 vCPUs (AMD EPYC).", "HSE06 band edges of the perfect crystal (10 atoms): 11 s on 16 vCPUs (AMD EPYC).", "DD-PBE0 band edges of the perfect crystal (10 atoms): 11 s on 16 vCPUs (AMD EPYC).", "PBEsol band edges of the perfect crystal (10 atoms): 4 s on 16 vCPUs (AMD EPYC)."]}